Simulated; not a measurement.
{"series": "Crystals of I and V", "what_changes": "the composition, and with it the structure", "about": "These values are gathered from the members' own records, and the series may have further members that aren't given here. A pair of members is compared in the methods that have both. The methods disagree on it if two put it in opposite orders, each by more than any stated margin, and it's otherwise too close to tell if one is within that margin. Signs are counted likewise. A percentage is null where the mean size is within the margin. Agreement between methods doesn't show that they're right.", "quantities": [{"quantity": "the static energy of formation from the elements, in eV an atom", "methods_and_checks": ["Plane-wave PAW DFT, with no Hubbard U or spin–orbit coupling. rev-vdW-DF2 made the structures, and the other functionals are single points on those. Each energy had a search for lower electronic states, and is extrapolated to no smearing. optB88-vdW is close kin to rev-vdW-DF2, so their agreement shows little, and RPBE has no dispersion, which leaves layered and molecular crystals strained or unbound. I is counted from the free molecule. This sort of solid hasn't been checked against measurements here."], "members": [{"member": "VI3 in R-3 (148)", "rev-vdW-DF2": -0.786, "r²SCAN+rVV10": -1.009, "optB88-vdW": -0.866, "RPBE": -0.498}, {"member": "VI2 in P-3m1 (164)", "rev-vdW-DF2": -0.727, "r²SCAN+rVV10": -1.128, "optB88-vdW": -0.826, "RPBE": -0.52}], "agreement": {"margin": 0.01, "all methods": {"on_each_member's_sign": {"agree": 2, "disagree": 0}, "on_each_pair's_order": {"agree": 0, "disagree": 1}}, "r²SCAN+rVV10 against rev-vdW-DF2": {"on_each_member's_sign": {"agree": 2, "disagree": 0}, "on_each_pair's_order": {"agree": 0, "disagree": 1}, "mean_difference": -0.312, "mean_absolute_difference_as_percent_of_the_mean_size": 41.2, "mean_absolute_difference_in_changes_between_members_as_percent_of_their_mean_size": 301.7}, "optB88-vdW against rev-vdW-DF2": {"on_each_member's_sign": {"agree": 2, "disagree": 0}, "on_each_pair's_order": {"agree": 1, "disagree": 0}, "mean_difference": -0.0895, "mean_absolute_difference_as_percent_of_the_mean_size": 11.8, "mean_absolute_difference_in_changes_between_members_as_percent_of_their_mean_size": 32.2}, "RPBE against rev-vdW-DF2": {"on_each_member's_sign": {"agree": 2, "disagree": 0}, "on_each_pair's_order": {"agree": 0, "disagree": 1}, "mean_difference": 0.247, "mean_absolute_difference_as_percent_of_the_mean_size": 32.7, "mean_absolute_difference_in_changes_between_members_as_percent_of_their_mean_size": 137.3}}}]}